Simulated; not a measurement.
{"reaction": "Rh(acac)(CO) + N2O → RhO(acac)(CO) + N2", "what": "Oxidation in the gas: N2O gives its O to the metal.", "abbreviations": {"acac": "acetylacetonate, C5H7O2"}, "about": "One reaction of two uncharged molecules in the gas. The first is a precursor for atomic layer or chemical vapour deposition, a fragment of one or the product of its earlier exchanges, and the other a co-reactant, etchant, by-product or radical that it may meet. Such reactions run where doses overlap, and are only analogues of those on a surface. The reaction was listed by rule, so the same pair may react faster in another way, and its molecules may never have been made. Each is taken as a monomer, though some, such as BH3 and many of Al's, dimerise. Formulas show which atoms are joined, and no multiple bonds.", "method": {"program": "PySCF 2.15.1, in Gaussian basis sets with density fitting. Elements beyond Kr have scalar-relativistic core potentials, and lighter ones no relativity.", "search": "The learned potential OrbMol-v2 searched each molecule's shapes, conformers and spins. It sought the path from random guesses with the bonds half made, and by drawing the free molecules together, and followed each saddle down on both sides. Isomers of one complex are taken to interconvert freely.", "structures": "The lowest few forms of each molecule and the lowest path's saddles were relaxed in ωB97X-D3(BJ), in def2-TZVP with def2-SVP on C and H. So were that path's intermediates, and the reactants' complex and the deepest one where the potential binds them by over 34 kJ/mol, in one whole spin. That functional also gave the harmonic vibrations (by finite differences), the dipoles, the Mayer bond orders and the Hirshfeld charges, whose free atoms are spherical, spin-restricted Hartree–Fock ones.", "energies": "Single points on those structures in def2-TZVPD, with no counterpoise correction. ωB97M-V is the main method, and each molecule has the spin that is lowest in it. Open shells are unrestricted, and so is a singlet saddle, pair's complex or molecule with a partly filled d shell, where ωB97X-D3(BJ) finds that lower. Those states were tested for stability only in that functional, from which the others start. The d⁰ molecules of Cr, Ru and Os were tested too, unless a doubt says otherwise, but are taken as open shells only where all four functionals prefer that by 8 kJ/mol or more, since exact exchange favours it. Other singlet molecules are restricted and untested. r²SCAN has no exact exchange, and usually puts barriers too low. Spin–orbit coupling is left out, but for the levels of free O, OH and halogen atoms, which are from separate first-order PBE0 runs in our DFT code.", "thermal_terms": "Ideal gases at 1 bar, of rigid rotors with unscaled harmonic vibrations, each in one conformer. The entropy of modes under about 100 cm⁻¹ is damped by Grimme's formula. All the methods share these terms.", "rates": "Transition-state theory from the free reactants over each saddle, with Eckart's tunnelling. That is in series with their meeting, as hard spheres 5 Å across, and with the products' parting, by detailed balance with such a meeting (or for a single product, with its falling apart at kT/h). They're forward rates, in the limit of high pressure, with any complex in a steady state. An error of 10 kJ/mol changes one eightfold at 300 °C. The shared entropies' error can be tenfold too, and isn't in the spread."}, "known_errors": ["Against measurements on small molecules, ωB97M-V missed three of our five marks. Its reaction enthalpies are off by 7 kJ/mol on average (8%) in 27 cases with no transition metal, which passed, and by 20 (24%) in 14 with one, which missed. Its 16 rates of abstraction are off threefold on average, which passed. Its 12 other rates are off twentyfold, and their changes between like cases by 106%, which missed. The worst are its only two of transition metals: Ti(NMe2)4 with NH3 is ten million times too slow, for no known reason, and Fe(CO)4 with H2, which changes spin, 20,000 times too fast. Its 20 activation energies are off by 7 kJ/mol (42%), which missed. In that order CCSD(T), which lacks that Ti case, is off by 6%, 16%, elevenfold, eightfold and 21%. Four more cases have no calculated rate. Nearly all the rates are of silanes and germanes, and none is of Mo, W, Ru, Rh or Ir, nor of an exchange between centres, a silylation, an addition to an oxo or a transfer of O.", "In 47 random cases with a rate, most of them small, a separate search from other random starts gave one over ten times higher in 1 (2%), by 300,000 times, and over ten times lower in 2.", "DFT refines only the potential's lowest saddle for a stage, unless that fails. "], "molecules": {"Rh(acac)(CO)": {"spin": "singlet", "other_spins_over_it_kJ_mol": {"triplet": {"ωB97M-V": 34.5, "PW6B95-D3(BJ)": 41.9, "PBE0-D3(BJ)": 36.0, "r²SCAN-D4": 41.9}}, "charges_e": ["Rh +0.26"], "dipole_D": 2.96, "symmetry_number": 1}, "N2O": {"spin": "singlet", "reacting_bonds": ["N–O 1.18 Å, order 1.74"], "charges_e": ["N +0.22"], "dipole_D": 0.16, "symmetry_number": 1}, "RhO(acac)(CO)": {"spin": "triplet", "other_spins_over_it_kJ_mol": {"singlet, as one determinant that mixes spins (⟨S²⟩ is 1.01 in ωB97M-V), so the pure spin's gap can be twice this": {"ωB97M-V": 32.0, "PW6B95-D3(BJ)": 31.2, "PBE0-D3(BJ)": 29.8, "r²SCAN-D4": 31.4}}, "reacting_bonds": ["Rh–O 1.75 Å, order 1.55"], "charges_e": ["Rh +0.39"], "dipole_D": 4.07, "symmetry_number": 1}, "N2": {"spin": "singlet", "dipole_D": 0.0, "symmetry_number": 2}}, "reaction_enthalpy_at_298_K_kJ_mol": {"ωB97M-V": -149.2, "PW6B95-D3(BJ)": -130.9, "PBE0-D3(BJ)": -120.1, "r²SCAN-D4": -145.8, "range": "29.1 kJ/mol, 21% of their mean size", "signs": "agree"}, "of_which_zero_point_kJ_mol": -9.4, "reaction_entropy_at_298_K_J_mol_K": 8.3, "ωB97M-V_reaction_free_energy_at_1_bar_kJ_mol": {"100 °C": -152.3, "200 °C": -153.2, "300 °C": -154.2, "400 °C": -155.3}, "paths": [{"whole_spin": "singlet", "tries": 624, "path": "The lowest found. A lower one may exist.", "stages": [{"saddle_between": "the reactants' complex and the products' complex, by descents in DFT", "imaginary_mode_cm-1": "770i", "enthalpy_over_the_free_reactants_at_298_K_kJ_mol": {"ωB97M-V": 53.9, "PW6B95-D3(BJ)": 51.4, "PBE0-D3(BJ)": 47.2, "r²SCAN-D4": 13.2, "range": "40.7 kJ/mol, 98% of their mean size", "signs": "agree"}, "of_which_zero_point_kJ_mol": -6.9, "entropy_at_298_K_J_mol_K": -144.0, "parting": ["N–O 1.36 Å, order 0.97"], "forming": ["Rh–O 1.95 Å, order 0.73"], "other_bonds_between_the_two": ["Rh–N 2.87 Å, order 0.12"], "charge_on_the_first_reactants_atoms_e": 0.21, "spin_on_them": 0.56, "structure_Å": "Rh 0.00 0.00 0.00; C -4.15 1.02 0.10; H -5.03 0.68 -0.45; H -4.29 0.85 1.18; H -4.03 2.11 -0.04; C -2.88 0.33 -0.35; O -1.83 0.72 0.28; C -2.94 -0.62 -1.37; H -3.92 -0.84 -1.80; C -1.83 -1.30 -1.91; C -2.02 -2.28 -3.04; H -1.43 -1.94 -3.91; H -3.07 -2.39 -3.33; H -1.61 -3.25 -2.74; O -0.63 -1.15 -1.53; C 0.63 1.12 1.37; O 0.98 1.82 2.20; N 1.80 -2.71 -1.45; N 2.08 -1.69 -1.04; O 1.72 -0.92 0.02"}], "lowest_complexes_found": [{"what": "the reactants' complex", "enthalpy_over_the_free_reactants_at_298_K_kJ_mol": {"ωB97M-V": -88.4, "PW6B95-D3(BJ)": -93.4, "PBE0-D3(BJ)": -101.0, "r²SCAN-D4": -111.2, "range": "22.8 kJ/mol, 23% of their mean size", "signs": "agree"}, "entropy_at_298_K_J_mol_K": -153.3, "parting": ["N–O 1.18 Å, order 1.84"], "forming": ["Rh–O 4.28 Å, order 0.03"], "other_bonds_between_the_two": ["Rh–N 2.00 Å, order 0.30"], "charge_on_the_first_reactants_atoms_e": -0.07}]}, {"whole_spin": "triplet", "tries": 624, "path": "The lowest found. A lower one may exist.", "stages": [{"saddle_between": "the reactants' complex and the products' complex, by descents on the potential, whose saddle is like this one", "imaginary_mode_cm-1": "205i", "enthalpy_over_the_free_reactants_at_298_K_kJ_mol": {"ωB97M-V": 90.9, "PW6B95-D3(BJ)": 103.3, "PBE0-D3(BJ)": 97.9, "r²SCAN-D4": 71.6, "range": "31.7 kJ/mol, 35% of their mean size", "signs": "agree"}, "of_which_zero_point_kJ_mol": -4.0, "entropy_at_298_K_J_mol_K": -145.0, "parting": ["N–O 1.32 Å, order 1.11"], "forming": ["Rh–O 2.15 Å, order 0.54"], "other_bonds_between_the_two": ["Rh–N 2.43 Å, order 0.32"], "charge_on_the_first_reactants_atoms_e": 0.36, "spin_on_them": 0.99, "structure_Å": "Rh 0.00 0.00 0.00; C -2.41 -2.26 -2.73; H -2.32 -3.22 -2.20; H -3.43 -2.15 -3.11; H -1.70 -2.28 -3.58; C -2.01 -1.15 -1.79; O -0.82 -1.22 -1.36; C -2.95 -0.15 -1.47; H -3.93 -0.21 -1.93; C -2.70 0.95 -0.64; C -3.77 2.00 -0.44; H -4.69 1.76 -0.98; H -3.39 2.97 -0.78; H -3.99 2.09 0.64; O -1.62 1.20 0.01; C 0.84 1.12 1.26; O 1.34 1.80 2.03; N 2.12 -1.10 -0.48; N 1.76 -1.85 0.35; O 0.66 -1.73 1.08"}]}], "rates": {"whole_spin": "singlet", "°C": [100, 200, 300, 400], "log10_rate_constant_cm3_per_molecule_and_s": {"ωB97M-V": [-21.4, -19.7, -18.6, -17.8], "PW6B95-D3(BJ)": [-21.0, -19.5, -18.4, -17.6], "PBE0-D3(BJ)": [-20.4, -19.0, -18.0, -17.3], "r²SCAN-D4": [-15.7, -15.2, -14.9, -14.6], "range": [5.7, 4.5, 3.7, 3.2]}, "ωB97M-V_log10_chance_per_collision": [-11.9, -10.3, -9.3, -8.5], "ωB97M-V_limited_at_300_°C_by": "a saddle", "ωB97M-V_tunnelling_factor_at_the_highest_saddle": [1.5, 1.3, 1.2, 1.1]}, "doubts": ["N2O's saddles are easily missed. In 49 such reactions of carbonyls, half as many tries again raised three rates (6%) by two to six powers of ten, so a far faster path may exist.", "Some of these results are doubtful; see the notes after them."], "notes_on_the_results": {"doubts": ["The singlet saddle mixes spins (⟨S²⟩ is 0.63 in ωB97M-V, for 0), so one determinant describes it poorly, and nothing was projected out.", "On the potential the triplet saddle's descent towards the reactants stops in a strained form, about 22 kJ/mol over them. The way between the two wasn't sought, so the barrier may be higher.", "The rate is the singlet path's, which the products in their lowest spins can reach only by a change of spin. That crossing wasn't calculated, and can make it far slower, unless they can first form in that spin at little cost."]}, "run_times": ["search over shapes, conformers and spins, with the learned potential OrbMol-v2, 4 runs (2 to 18 atoms): 12 to 81 s each on 4 vCPUs (AMD EPYC, Intel Xeon).", "ωB97X-D3(BJ) relaxations and vibrations, and single points in four functionals, in PySCF, 2 runs (17 to 18 atoms): 3,216 to 9,435 s each on 8 vCPUs (AMD EPYC).", "ωB97X-D3(BJ) relaxations and vibrations, and single points in four functionals, in PySCF, 2 runs (2 to 3 atoms): 9 to 39 s each on 4 vCPUs (AMD EPYC).", "search for a reaction's path, with the learned potential OrbMol-v2, 6 runs (20 atoms): 694 to 1,455 s each on 16 vCPUs (AMD EPYC, Intel Xeon).", "ωB97X-D3(BJ) saddle search and vibrations, and single points in four functionals, in PySCF, 2 runs (20 atoms): 3,636 to 11,592 s each on 16 vCPUs (AMD EPYC).", "ωB97X-D3(BJ) relaxation of a complex, its vibrations, and single points in four functionals, in PySCF (20 atoms): 2,128 s on 16 vCPUs (AMD EPYC)."]}